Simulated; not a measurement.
{"formula": "Mg3PdIn3Ge2", "space_group": "P-62m", "property": "orbital make-up of the electronic states", "method": {"name": "r²SCAN, with Löwdin's projections of the states", "program": "our DFT code", "known_error": "In our tests on 61 crystals, our DFT code and VASP agreed within 0.05 eV on a centre and 1 point on a share nine times in ten, but another choice of orbitals often changes a share by 10 to 60% of itself, and typically moves a centre by 0.1 eV, or by 0.3 for an early metal's d and 0.7 for a metal's p."}, "notes": ["Our DFT code projects the states on free atoms' orbitals, made orthogonal by Löwdin's method, and our own script averages over energy, so counts and shares are approximate.", "A shell's centre is the mean energy of the middle 80% of its filled states, over all its element's atoms, and its marks are the means around their 10% and 90% points. Its count includes its share of the bonds, so a formally empty shell has one too.", "Energies are from the Fermi level, and states are counted down to −12 eV, or −17 for In 5s, In 5p, Ge 4s and Ge 4p. A shell may have gaps between its marks, so its centre is a mean and needn't be a level. Weight in a distant band can pull a mark far out, and the centre too.", "Densities of states are of both spins, and are converged to about 5%, except beside narrow peaks and in dips. Those at the Fermi level are averaged over about 0.1 eV, so beside a steep edge they take in its tail.", "The rest of the states lies in shells that aren't named, such as most elements' outer s, or in no orbital, as between the atoms. Most metals' empty p shells aren't projected on, so their neighbours' counts and shares take in part of that weight.", "These states are calculated without spin–orbit coupling, which would split In 5p."], "values": {"filled_shells": {"Pd 4d": {"electrons_per_atom": 9.4, "centre_eV": -3.81, "lower_mark_eV": -4.9, "upper_mark_eV": -2.7}, "In 5s": {"electrons_per_atom": 1.2, "centre_eV": -6.16, "lower_mark_eV": -9.9, "upper_mark_eV": -1.5}, "In 5p": {"electrons_per_atom": 2.4, "centre_eV": -3.84, "lower_mark_eV": -8.8, "upper_mark_eV": -0.8}, "Ge 4s": {"electrons_per_atom": 1.5, "centre_eV": -8.61, "lower_mark_eV": -10.6, "upper_mark_eV": -3.6}, "Ge 4p": {"electrons_per_atom": 3.6, "centre_eV": -2.91, "lower_mark_eV": -6.5, "upper_mark_eV": -0.6}}, "states_at_the_fermi_level_per_eV_per_atom": 0.17, "mean_states_per_eV_per_atom_in_ranges_from_the_fermi_level": {"−1.5 to 0 eV": 0.32, "−0.3 to 0 eV": 0.19, "0 to 0.3 eV": 0.2, "0 to 1.5 eV": 0.31}, "shares_at_the_fermi_level_percent": {"Ge 4p": 45, "In 5p": 29, "In 5s": 8, "Pd 4d": 3, "Ge 4s": 2, "the rest": 13}, "states_at_the_fermi_level_per_eV_per_atom_of_its_element": {"Pd 4d": 0.047, "In 5s": 0.041, "In 5p": 0.15, "Ge 4s": 0.014, "Ge 4p": 0.35}}, "structure": {"cell": {"a": 7.21, "c": 4.101}, "sites": [["Mg", "3f", 0.3927, 0, 0], ["Pd", "1a", 0, 0, 0], ["In", "3g", 0.7441, 0, 0.5], ["Ge", "2d", "1/3", "2/3", 0.5]], "relaxed_in": "r²SCAN", "starting_structure": "a guess, made by putting other elements into a known structure and scaling its cell"}, "ground_state": {"method": "r²SCAN", "program": "our DFT code", "energy_above_hull_meV_per_atom": 101, "magnetic_order": "none"}, "notes_on_the_results": {"notes": ["Within 1.5 eV of the Fermi level the density of states, per eV and atom and averaged over about 0.1 eV, is highest (0.45) at −0.65 eV. Within 1.5 eV of the Fermi level it is lowest (0.16) at −0.05 eV."]}, "run_times": {"this_property": ["Our DFT code, r²SCAN single point with density of states (9 atoms, 324 k-points, 1,936-point k-mesh for the density of states): 19 s on 16 vCPUs (AMD EPYC)."]}}